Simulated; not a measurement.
{"reaction": "MoCl5 + Si(OSiH3)3 → MoCl4 + SiCl(OSiH3)3", "site": "Si(OSiH3)3 stands for an E′ centre, which is a threefold Si with an unpaired electron. The surface is silica.", "what": "Abstraction. It breaks Mo–Cl, and makes Si–Cl.", "about": "In area-selective deposition, unwanted growth often starts at a few sites or flaws of the surface that should stay bare. This is one first reaction at such a site, of a precursor, a fragment of one, an inhibitor, a co-reactant or a by-product. The second reactant is a small molecule that stands for one site of a surface, and its other groups only cap the bonds that would go on into the solid. It's free in the gas, so it lacks the solid's stiffness, crowding and neighbouring sites, and a cap that bends round and binds can set a value or a trend. Each molecule is taken as a monomer, though some dimerise, as many of Al's do. The entropies and rates are those of two free molecules, so they don't give a chance of sticking to a surface. The reaction was listed by rule, so the same pair may react faster in another way, and its molecules may never have been made. A complex may be held by a cap, and needn't be the lowest. Formulas show which atoms were joined at the start, and no multiple bonds.", "method": {"program": "PySCF 2.15.1, in Gaussian basis sets with density fitting. Elements beyond Kr have scalar-relativistic core potentials, and lighter ones no relativity.", "search": "The learned potential OrbMol-v2 searched each molecule's shapes, conformers and spins. It sought the path from random guesses with the bonds half made, and by drawing the free molecules together, and followed each saddle down on both sides. Isomers of one complex are taken to interconvert freely.", "structures": "The lowest few forms of each molecule and the lowest path's saddles were relaxed in ωB97X-D3(BJ), in def2-TZVP with def2-SVP on C and H. So were that path's intermediates, and the reactants' complex and the deepest one where the potential binds them by over 34 kJ/mol, in one whole spin. That functional also gave the harmonic vibrations (by finite differences), the dipoles, the Mayer bond orders and the Hirshfeld charges, whose free atoms are spherical, spin-restricted Hartree–Fock ones.", "energies": "Single points on those structures in def2-TZVPD, with no counterpoise correction. ωB97M-V is the main method, and each molecule has the spin that is lowest in it. Open shells are unrestricted, and so is a singlet saddle, pair's complex or molecule with a partly filled d shell, where ωB97X-D3(BJ) finds that lower. Those states were tested for stability only in that functional, from which the others start. The d⁰ molecules of Cr, Ru and Os were tested too, unless a doubt says otherwise, but are taken as open shells only where all four functionals prefer that by 8 kJ/mol or more, since exact exchange favours it. Other singlet molecules are restricted and untested. r²SCAN has no exact exchange, and usually puts barriers too low. Spin–orbit coupling is left out, but for the levels of free O, OH and halogen atoms, which are from separate first-order PBE0 runs in our DFT code.", "CCSD(T)": "On restricted Hartree–Fock orbitals with a frozen core, in def2-TZVPP, plus MP2's change on going to def2-QZVPP. It isn't extrapolated to a complete basis. Transition metals' outer s and p shells, and the d shells of Ga to Br and In to I, are correlated in these valence bases with no counterpoise correction, which overbinds their saddles and complexes (by up to 26 kJ/mol, or 39%, in a few tests in MP2).", "thermal_terms": "Ideal gases at 1 bar, of rigid rotors with unscaled harmonic vibrations, each in one conformer. The entropy of modes under about 100 cm⁻¹ is damped by Grimme's formula. All the methods share these terms.", "rates": "Transition-state theory from the free reactants over each saddle, with Eckart's tunnelling. That is in series with their meeting, as hard spheres 5 Å across, and with the products' parting, by detailed balance with such a meeting (or for a single product, with its falling apart at kT/h). They're forward rates, in the limit of high pressure, with any complex in a steady state. An error of 10 kJ/mol changes one eightfold at 300 °C. The shared entropies' error can be tenfold too, and isn't in the spread."}, "known_errors": ["Against measurements on small molecules, ωB97M-V missed three of our five marks. Its reaction enthalpies are off by 7 kJ/mol on average (8%) in 27 cases with no transition metal, which passed, and by 20 (24%) in 14 with one, which missed. Its 16 rates of abstraction are off threefold on average, which passed. Its 12 other rates are off twentyfold, and their changes between like cases by 106%, which missed. The worst are its only two of transition metals: Ti(NMe2)4 with NH3 is ten million times too slow, for no known reason, and Fe(CO)4 with H2, which changes spin, 20,000 times too fast. Its 20 activation energies are off by 7 kJ/mol (42%), which missed. In that order CCSD(T), which lacks that Ti case, is off by 6%, 16%, elevenfold, eightfold and 21%. Four more cases have no calculated rate. Nearly all the rates are of silanes and germanes, and none is of Mo, W, Ru, Rh or Ir, nor of an exchange between centres, a silylation, an addition to an oxo or a transfer of O.", "In 47 random cases with a rate, most of them small, a separate search from other random starts gave one over ten times higher in 1 (2%), by 300,000 times, and over ten times lower in 2.", "DFT refines only the potential's lowest saddle for a stage, unless that fails. ", "No site's model was checked against a measurement on a surface. So a small difference between two sites may be chance."], "molecules": {"MoCl5": {"spin": "doublet", "reacting_bonds": ["Mo–Cl 2.28 Å, order 1.13"], "charges_e": ["Mo +0.65"], "dipole_D": 1.23, "symmetry_number": 2}, "Si(OSiH3)3": {"spin": "doublet", "dipole_D": 0.33, "symmetry_number": 3}, "MoCl4": {"spin": "triplet", "other_spins_over_it_kJ_mol": {"singlet, as one determinant that mixes spins (⟨S²⟩ is 1.00 in ωB97M-V), so the pure spin's gap can be twice this": {"ωB97M-V": 33.9, "PW6B95-D3(BJ)": 32.3, "PBE0-D3(BJ)": 35.2, "r²SCAN-D4": 42.2}}, "charges_e": ["Mo +0.61"], "dipole_D": 0.01, "symmetry_number": 12}, "SiCl(OSiH3)3": {"spin": "singlet", "reacting_bonds": ["Si–Cl 2.06 Å, order 1.12"], "charges_e": ["Si +0.57"], "dipole_D": 0.12, "symmetry_number": 3}}, "reaction_enthalpy_at_298_K_kJ_mol": {"ωB97M-V": -350.3, "PW6B95-D3(BJ)": -315.2, "PBE0-D3(BJ)": -311.4, "r²SCAN-D4": -284.7, "CCSD(T)": -322.4, "range": "65.6 kJ/mol, 21% of their mean size", "signs": "agree"}, "of_which_zero_point_kJ_mol": 2.9, "reaction_entropy_at_298_K_J_mol_K": -18.1, "ωB97M-V_reaction_free_energy_at_1_bar_kJ_mol": {"100 °C": -343.4, "200 °C": -341.3, "300 °C": -339.0, "400 °C": -336.7}, "paths": [{"whole_spin": "triplet", "tries": 76, "path": "The lowest found. A lower one may exist.", "stages": [{"no_barrier": "On the potential the free reactants can fall together into the products' complex with no barrier. ωB97X-D3(BJ) single points at 16 places on that approach, from -182 to -394 kJ/mol over those molecules in their lowest spins, show none over 4 kJ/mol, though one between two of them wouldn't show, and that functional and basis tend to bind more than ωB97M-V does."}], "lowest_complexes_found": [{"what": "the products' complex", "enthalpy_over_the_free_reactants_at_298_K_kJ_mol": {"ωB97M-V": -384.0, "PW6B95-D3(BJ)": -353.7, "PBE0-D3(BJ)": -343.8, "r²SCAN-D4": -308.6, "range": "75.4 kJ/mol, 22% of their mean size", "signs": "agree"}, "entropy_at_298_K_J_mol_K": -206.1, "parting": ["Mo–Cl 2.67 Å, order 0.36"], "forming": ["Si–Cl 2.10 Å, order 0.94"], "charge_on_the_first_reactants_atoms_e": -0.11, "spin_on_them": 1.99}]}], "rates": {"no_saddle": "The methods enter only by the reaction's free energy, so their agreement says nothing of the rate's error.", "°C": [100, 200, 300, 400], "log10_rate_constant_cm3_per_molecule_and_s": {"hard spheres": [-9.7, -9.6, -9.6, -9.5]}, "ωB97M-V_log10_chance_per_collision": [0.0, 0.0, 0.0, 0.0], "ωB97M-V_limited_at_300_°C_by": "the reactants' meeting, so this is only a ceiling, and the need to line up can make the real rate far lower"}, "run_times": ["search over shapes, conformers and spins, with the learned potential OrbMol-v2, 4 runs (5 to 17 atoms): 18 to 60 s each on 4 vCPUs (AMD EPYC, Intel Xeon).", "ωB97X-D3(BJ) relaxations and vibrations, and single points in four functionals, in PySCF, 3 runs (5 to 17 atoms): 846 to 1,621 s each on 16 vCPUs (AMD EPYC).", "ωB97X-D3(BJ) relaxations and vibrations, and single points in four functionals, in PySCF (16 atoms): 1,794 s on 8 vCPUs (AMD EPYC).", "search for a reaction's path, with the learned potential OrbMol-v2 (22 atoms): 508 s on 16 vCPUs (AMD EPYC).", "ωB97X-D3(BJ) single points along a path, in PySCF (22 atoms): 5,355 s on 32 vCPUs (Intel Xeon).", "ωB97X-D3(BJ) relaxation of a complex, its vibrations, and single points in four functionals, in PySCF (22 atoms): 8,798 s on 32 vCPUs (Intel Xeon).", "CCSD(T) in a triple-zeta basis, and MP2 in that and a quadruple-zeta one, in PySCF, 2 runs (5 to 6 atoms): 1,144 to 2,445 s each on 16 vCPUs (AMD EPYC, Intel Xeon).", "CCSD(T) in a triple-zeta basis, and MP2 in that and a quadruple-zeta one, in PySCF, 2 runs (16 to 17 atoms): 2,468 to 6,995 s each on 32 vCPUs (AMD EPYC)."]}